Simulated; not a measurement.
{"material": "Fd-3m YPt₂(100) on P-3m1 SrMg₂As₂(0001)", "family": "metals on semiconductors and insulators", "design": {"substrate": "SrMg2As2", "film": "YPt2", "fit": 1}, "method": "One abrupt interface between two stoichiometric slabs in vacuum, at 0 K, with the film strained to the substrate. Indices are on the axes of each space group's standard setting. Each crystal was relaxed beforehand in r²SCAN+rVV10 in VASP. The learned potential PET-MAD ranked its faces and endings, and with D3 chose the arrangement, and but for magnetic metals and some other magnets set the film's thinning and inner displacements and each slab's far face, which DFT holds as they are. r²SCAN+rVV10 in our DFT code (PAW, 480 eV, dipole correction) relaxed up to 6 Å on each side of the interface, and the same atoms of each slab alone, for up to three pairs of endings. The values are those of the pair with the highest work of separation less the cost of its two cuts, which is the potential's less what the bare slabs gain in DFT. Band edges are those of the unstrained bulk crystals in HSE06, plus any spin–orbit shift from r²SCAN in VASP, lined up by the atoms' potentials in each slab's middle, and followed to the interface along any field there.", "check_against_measurements": {"summary": "The barriers were compared with published measurements on 249 pairs, whatever face was measured and with a pair's two barriers related by its measured gap, and were 0.45 eV off for electrons and 0.53 for holes (root mean square), with the largest misses on wide gaps. Their differences between two substrates under one metal beat predicting none, though for electrons only narrowly without the gaps of over 5 eV, but those between two metals on one substrate didn't: they were 0.44 eV off against 0.38, though 70% of those measured at 0.2 eV or more had the right sign. The works were compared with those of 62 pairs, mostly from liquid drops on ceramics or glass and then raised by 28% (the median by which the solid metals' calculated surface energies exceed their liquids' measured surface tensions), and were 0.76 J/m² too high on average, most of all on nitrides, SiC and diamond, and their differences were worse than predicting none (1.04 against 0.54 J/m²). The dipole is unchecked. Where two metals' barriers were calculated to differ by 0.65 eV or more, the measured difference was typically a third of that, so a ranking of metals is the calculation's, and may not hold in real contacts. The 25 electron barriers that were calculated at 0.6 eV or less, with 1.5 eV or more for holes, were 0.5 eV too low on average. About a fifth of the library was added after this comparison: most of its magnets, ordered alloys and semimetals, every crystal of over 24 atoms, and those with Pr, Nd or a noble gas. Eleven electron barriers with those metals, seven of them Cr's, were then 0.77 eV off, or 0.43 without Cr on BN, which was 2.2 eV too low. Three more were stopped unfinished.", "properties": {"electron barrier": {"bar": "missed, with an error in a change of substrate of 0.63 eV, against a bar of 0.40 and 1.31 for predicting no change", "least_change_taken_as_resolved": "0.65 eV"}, "hole barrier": {"bar": "missed, with an error in a change of substrate of 0.80 eV, against a bar of 0.40 and 1.71 for predicting no change", "least_change_taken_as_resolved": "0.8 eV"}}, "failed": {"a barrier's change between two metals on one substrate": "an error of 0.44 eV, against a bar of 0.40 and 0.38 for predicting no change", "work of separation": "an error in a change of 1.04 J/m², against a bar of 0.45 and 0.54 for predicting no change"}}, "known_limit": "Against measurements of liquid metals on crystals with a gap, this method's works of separation did worse than predicting no change. They are those of ideal, clean faces, and can be many times the measured ones, above all on diamond, SiC and nitrides.", "warnings": ["Nothing tests how far the two crystals would react in time, or whether this interface could be grown. Other faces, endings or oxygen contents can give very different values."], "caution": "Some of these results are doubtful; see the notes after them.", "substrate": {"formula": "SrMg2As2", "space_group": "P-3m1", "lattice_lengths_A": [4.402, 4.402, 7.389], "face": "(0001)", "cells_in_the_ending": 1, "outer_planes_before_relaxing": "Mg, As at 0.8 Å, Sr at 2.7 Å", "on_the_relaxed_bare_face": "each element's outermost atom lies at a depth of 0.0 Å for Mg, 0.6 Å for As and 2.6 Å for Sr", "hse06_gap_eV": 1.86, "r2scan_rvv10_gap_without_spin_orbit_coupling_eV": 1.7, "spin_orbit_coupling_included": true, "bare_ionisation_energy_eV": 4.18, "bare_electron_affinity_eV": 2.32}, "film": {"formula": "YPt2", "space_group": "Fd-3m", "lattice_lengths_A": [7.633, 7.633, 7.633], "face": "(100)", "cells_in_the_ending": 1, "outer_planes_before_relaxing": "Pt, Y at 1.0 Å, Pt₂ at 1.9 Å, Y at 2.9 Å (the cut goes through a plane of Pt₂, and leaves it partly filled, with Pt)", "on_the_relaxed_bare_face": "each element's outermost atom lies at a depth of 0.0 Å for Pt and 0.5 Å for Y", "note": "The lattice lengths are the unstrained crystal's, and the bare levels the strained film's.", "bare_work_function_eV": 3.92}, "fit": "3 cells of YPt₂(100) on 5 of SrMg₂As₂(0001), with [001] along [1-100], in 83.9 Å² and 138 atoms; the film is strained by −0.1% and −3.9% in the plane and +2.4% along its normal", "values": {"electron_barrier_eV": 0.94, "hole_barrier_eV": 0.92, "work_of_separation_J_per_m2": 2.02, "shortest_distance_across_A": 2.46, "interface_dipole_eV": 0.66}, "standard_errors": {}, "definitions": {"electron_barrier_eV": "The substrate's conduction edge less the Fermi level.", "hole_barrier_eV": "The Fermi level less the substrate's valence edge.", "work_of_separation_J_per_m2": "The energy to part the interface into two relaxed slabs, with the film still strained.", "shortest_distance_across_A": "The shortest distance between an atom of the substrate and one of the film.", "interface_dipole_eV": "How far joining raises the film's levels against the substrate's, from where a common vacuum level puts them."}, "search": ["the learned potential PET-MAD, with D3's dispersion, relaxed 32 placings of 3 pairs of endings, and has a work of separation of 2.21 J/m² for this one", "SrMg₂As₂ ends, before relaxing and in one cell of its face, in Mg, As at 0.8 Å, Sr at 2.7 Å", "YPt₂ ends, before relaxing and in one cell of its face, in Pt, Y at 1.0 Å, Pt₂ at 1.9 Å, Y at 2.9 Å (the cut goes through a plane of Pt₂, and leaves it partly filled, with Pt)"], "other_endings": ["in the same DFT with YPt₂ ending in Pt₂, Y at 1.0 Å, Pt₂ at 1.9 Å, Y at 2.9 Å, which ranks 0.40 J/m² behind: electron barrier 0.71 eV, hole barrier 1.15 eV, dipole +1.46 eV and work of separation 1.68 J/m², with a bare work function of 4.49 eV for YPt₂ and Pt–Mg nearest across (its joined cell's furthest atom, of Mg, moved 1.62 Å; less sure, for a rearranged joined cell)", "in the same DFT with YPt₂ ending in Y, Pt₂ at 1.0 Å, Y at 1.9 Å, Pt₂ at 2.9 Å, which ranks 0.41 J/m² behind: electron barrier 0.66 eV, hole barrier 1.20 eV, dipole +0.10 eV and work of separation 1.68 J/m², with a bare work function of 3.08 eV for YPt₂ and Pt–Mg nearest across (its joined cell's furthest atom, of Mg, moved 3.19 Å; less sure, for a rearranged joined cell, a rearranged bare slab and the start of a reaction or of mixing)"], "bonding": "shortest distance across 2.46 Å (Pt–As, the film's atom first); contacts within 1.17 times their covalent radii and 0.7 Å of both atoms' shortest: Pt–As 3.6 per nm² at 2.46–2.57 Å, Pt–Mg 17.9 per nm² at 2.68–3.16 Å, Y–As 4.8 per nm² at 2.79–3.17 Å, Y–Mg 7.2 per nm² at 3.13–3.36 Å", "structure": {"cell_A": [[0.0, 7.624, 0.0], [-11.005, -3.812, 0.0], [0.0, 0.0, 48.0]], "symbols": "Mg As Sr As Mg Mg As Sr As Mg Mg As Sr As Mg Mg As Sr As Mg Mg As Sr As Mg Mg As Sr As Mg Mg As Sr As Mg Mg As Sr As Mg Mg As Sr As Mg Mg As Sr As Mg Mg As Sr As Mg Mg As Sr As Mg Mg As Sr As Mg Mg As Sr As Mg Mg As Sr As Mg Pt Y Pt Pt Y Pt Pt Y Pt Pt Y Pt Pt Y Pt Pt Y Pt Pt Y Pt Pt Y Pt Pt Y Pt Pt Y Pt Pt Y Pt Pt Y Pt Pt Y Pt Pt Y Pt Pt Y Pt Pt Y Pt Pt Y Pt Pt Y Pt Pt Y Pt Pt Y Pt Pt Y Pt", "substrate_atoms": 75, "positions_from_the_learned_potential_A": [[-6.61, 1.27, 6.84], [-8.81, 2.54, 7.43], [-8.8, 0.0, 9.44], [-6.6, 1.27, 11.36], [-8.8, 2.54, 12.16], [-6.6, 1.27, 14.06], [-8.8, 2.54, 14.87], [-8.8, -0.0, 16.81], [-6.6, 1.27, 18.75], [-8.8, 2.54, 19.55], [-6.6, 1.27, 21.45], [-8.81, 2.55, 22.24], [-8.88, 0.02, 24.13], [-6.72, 1.25, 25.86], [-8.11, 3.11, 27.46], [-2.21, 1.27, 6.84], [-4.4, 2.54, 7.43], [-4.4, 0.0, 9.44], [-2.2, 1.27, 11.36], [-4.4, 2.54, 12.16], [-2.2, 1.27, 14.06], [-4.4, 2.54, 14.87], [-4.4, -0.0, 16.81], [-2.2, 1.27, 18.75], [-4.4, 2.54, 19.55], [-2.2, 1.27, 21.45], [-4.39, 2.55, 22.3], [-4.39, -0.08, 24.12], [-2.27, 1.1, 26.14], [-4.42, 2.42, 26.56], [-4.41, 5.09, 6.84], [-6.61, -1.27, 7.43], [-6.6, 3.82, 9.44], [-4.4, 5.08, 11.36], [-6.6, -1.27, 12.16], [-4.4, 5.08, 14.06], [-6.6, -1.27, 14.87], [-6.6, 3.81, 16.81], [-4.4, 5.08, 18.75], [-6.6, -1.27, 19.55], [-4.4, 5.08, 21.45], [-6.61, -1.27, 22.25], [-6.64, 3.86, 24.13], [-4.44, 5.04, 26.3], [-6.72, -1.31, 27.07], [-8.81, -2.54, 6.84], [-0.0, 2.54, 7.43], [-11.0, -3.81, 9.44], [-8.8, -2.54, 11.36], [-0.0, 2.54, 12.16], [-8.8, -2.54, 14.06], [-0.0, 2.54, 14.87], [0.0, 0.0, 16.81], [-8.8, -2.54, 18.75], [-0.0, 2.54, 19.55], [-8.8, -2.54, 21.45], [-0.02, 2.53, 22.26], [-10.98, 3.78, 24.22], [-8.8, -2.43, 25.94], [-0.91, 2.87, 27.62], [-0.0, 5.09, 6.84], [-2.2, 6.36, 7.43], [-2.2, 3.82, 9.44], [-0.0, 5.08, 11.36], [-2.2, 6.35, 12.16], [-0.0, 5.08, 14.06], [-2.2, 6.35, 14.87], [-2.2, 3.81, 16.81], [-0.0, 5.08, 18.75], [-2.2, 6.35, 19.55], [-0.0, 5.08, 21.45], [-2.19, 6.34, 22.27], [-2.11, 3.86, 24.29], [-10.78, 1.22, 26.28], [-3.97, -0.31, 27.85], [-2.82, 6.5, 41.16], [-5.24, 0.15, 40.65], [-7.98, -0.73, 39.61], [-5.97, 5.05, 39.8], [-3.36, 5.85, 38.6], [-6.06, -0.78, 37.75], [-4.14, 1.06, 37.79], [-5.12, 3.93, 36.74], [-4.17, -0.81, 35.83], [-6.01, 1.09, 35.83], [-6.93, -1.77, 34.85], [-2.34, 6.81, 33.87], [-4.17, 4.91, 33.87], [-5.08, 0.09, 32.92], [-7.76, -0.9, 32.0], [-5.87, 4.9, 31.88], [-3.13, 6.05, 30.83], [-6.06, -0.9, 29.82], [-4.34, 1.09, 30.17], [-5.16, 4.0, 29.16], [-6.2, 1.31, 28.25], [-10.16, -1.12, 41.16], [-1.57, 3.96, 40.65], [-4.32, 3.08, 39.61], [-2.3, 1.24, 39.8], [-10.7, -1.78, 38.6], [-2.4, 3.03, 37.75], [-0.47, 4.87, 37.79], [-1.45, 0.12, 36.74], [-0.51, 3.0, 35.83], [-2.34, 4.91, 35.83], [-3.26, 2.05, 34.85], [-9.68, -0.81, 33.87], [-0.51, 1.09, 33.87], [-1.41, 3.94, 32.87], [-4.11, 2.95, 32.07], [-2.32, 1.03, 31.93], [-10.76, -1.91, 30.83], [-2.38, 2.95, 30.04], [-0.61, 4.83, 29.96], [-0.71, 7.03, 27.98], [-2.69, 4.96, 28.16], [-6.49, 2.69, 41.16], [-8.91, 3.96, 40.65], [-0.65, 6.89, 39.61], [-9.64, 1.24, 39.8], [-7.03, 2.04, 38.6], [-9.73, 3.03, 37.75], [-7.81, 4.87, 37.79], [-8.79, 0.12, 36.74], [-7.84, 3.0, 35.83], [-9.68, -2.72, 35.83], [-10.59, 2.05, 34.85], [-6.01, 3.0, 33.87], [-7.84, 1.09, 33.87], [-8.74, 3.97, 32.91], [-0.4, 6.75, 32.0], [-9.68, 0.92, 31.82], [-7.04, 1.94, 30.98], [-9.62, 2.88, 29.93], [-7.84, 4.76, 30.1], [-9.12, 0.3, 28.6], [-9.69, -2.45, 28.23]], "relaxed_positions_A": [[-6.61, 1.27, 6.84], [-8.81, 2.54, 7.43], [-8.8, 0.0, 9.44], [-6.6, 1.27, 11.36], [-8.8, 2.54, 12.16], [-6.6, 1.27, 14.06], [-8.8, 2.54, 14.87], [-8.8, 0.0, 16.81], [-6.6, 1.27, 18.75], [-8.8, 2.54, 19.55], [-6.6, 1.27, 21.45], [-8.81, 2.55, 22.24], [-8.88, 0.02, 24.14], [-6.7, 1.24, 25.85], [-8.07, 3.11, 27.5], [-2.21, 1.27, 6.84], [-4.4, 2.54, 7.43], [-4.4, 0.0, 9.44], [-2.2, 1.27, 11.36], [-4.4, 2.54, 12.16], [-2.2, 1.27, 14.06], [-4.4, 2.54, 14.87], [-4.4, 0.0, 16.81], [-2.2, 1.27, 18.75], [-4.4, 2.54, 19.55], [-2.2, 1.27, 21.45], [-4.39, 2.55, 22.29], [-4.38, -0.07, 24.13], [-2.28, 1.11, 26.17], [-4.45, 2.44, 26.61], [-4.41, 5.09, 6.84], [-6.61, -1.27, 7.43], [-6.6, 3.82, 9.44], [-4.4, 5.08, 11.36], [-6.6, -1.27, 12.16], [-4.4, 5.08, 14.06], [-6.6, -1.27, 14.87], [-6.6, 3.81, 16.81], [-4.4, 5.08, 18.75], [-6.6, -1.27, 19.55], [-4.4, 5.08, 21.45], [-6.6, -1.27, 22.24], [-6.63, 3.84, 24.12], [-4.44, 5.05, 26.33], [-6.71, -1.27, 27.1], [-8.81, -2.54, 6.84], [-0.0, 2.54, 7.43], [-11.0, -3.81, 9.44], [-8.8, -2.54, 11.36], [0.0, 2.54, 12.16], [-8.8, -2.54, 14.06], [0.0, 2.54, 14.87], [0.0, 0.0, 16.81], [-8.8, -2.54, 18.75], [0.0, 2.54, 19.55], [-8.8, -2.54, 21.45], [-0.02, 2.53, 22.26], [-10.99, 3.79, 24.23], [-8.78, -2.46, 25.95], [-0.92, 2.87, 27.66], [-0.0, 5.09, 6.84], [-2.2, 6.36, 7.43], [-2.2, 3.82, 9.44], [0.0, 5.08, 11.36], [-2.2, 6.35, 12.16], [0.0, 5.08, 14.06], [-2.2, 6.35, 14.87], [-2.2, 3.81, 16.81], [0.0, 5.08, 18.75], [-2.2, 6.35, 19.55], [0.0, 5.08, 21.45], [-2.19, 6.34, 22.27], [-2.11, 3.86, 24.31], [-10.81, 1.2, 26.27], [-4.01, -0.31, 27.89], [-2.82, 6.5, 41.21], [-5.24, 0.16, 40.71], [-7.98, -0.73, 39.67], [-5.97, 5.06, 39.86], [-3.36, 5.85, 38.66], [-6.06, -0.78, 37.81], [-4.14, 1.06, 37.84], [-5.12, 3.93, 36.8], [-4.17, -0.81, 35.88], [-6.01, 1.1, 35.88], [-6.92, -1.76, 34.9], [-2.34, 6.82, 33.92], [-4.17, 4.91, 33.92], [-5.08, 0.1, 32.97], [-7.73, -0.9, 32.05], [-5.85, 4.92, 31.91], [-3.13, 6.07, 30.88], [-6.09, -0.9, 29.84], [-4.34, 1.1, 30.19], [-5.14, 4.0, 29.23], [-6.23, 1.34, 28.29], [-10.16, -1.12, 41.21], [-1.57, 3.97, 40.71], [-4.32, 3.08, 39.67], [-2.3, 1.24, 39.86], [-10.7, -1.77, 38.66], [-2.39, 3.03, 37.81], [-0.47, 4.87, 37.84], [-1.45, 0.12, 36.8], [-0.5, 3.0, 35.88], [-2.34, 4.91, 35.88], [-3.26, 2.05, 34.9], [-9.68, -0.81, 33.92], [-0.5, 1.1, 33.92], [-1.42, 3.94, 32.91], [-4.1, 2.96, 32.09], [-2.34, 1.01, 31.97], [-10.74, -1.9, 30.88], [-2.33, 2.93, 30.09], [-0.63, 4.86, 29.99], [-0.69, 7.03, 27.98], [-2.68, 4.95, 28.2], [-6.49, 2.69, 41.21], [-8.9, 3.97, 40.71], [-0.65, 6.9, 39.67], [-9.63, 1.24, 39.86], [-7.03, 2.04, 38.66], [-9.73, 3.03, 37.81], [-7.81, 4.87, 37.84], [-8.79, 0.12, 36.8], [-7.84, 3.0, 35.88], [-9.68, -2.71, 35.88], [-10.59, 2.05, 34.9], [-6.01, 3.0, 33.92], [-7.84, 1.1, 33.92], [-8.75, 3.98, 32.98], [-0.37, 6.76, 32.05], [-9.69, 0.9, 31.85], [-7.06, 1.94, 31.02], [-9.62, 2.87, 29.96], [-7.87, 4.75, 30.19], [-9.15, 0.32, 28.64], [-9.65, -2.45, 28.25]], "largest_force_eV_per_A": 0.018}, "notes_on_the_results": {"warnings": ["The joined cell has rearranged, moving an atom of Mg in SrMg₂As₂ by 2.3 Å and an atom of Y in YPt₂ by 1.5 Å, and another search could end elsewhere.", "The crystals have begun to react or mix, and the values include that. These atoms have lost at least half of their shortest bonds to their own crystal, and are bonded to the other: 1 As of SrMg₂As₂ (from Mg to Y)."]}, "run_times": ["structure search with the learned potential PET-MAD and D3 (138 atoms): 428 s on 16 vCPUs (AMD EPYC).", "r²SCAN+rVV10 potentials and edges of a bulk crystal in our DFT code (5 atoms): 5 s on 16 vCPUs (AMD EPYC).", "HSE06 band edges of a bulk crystal in our DFT code (5 atoms): 12 s on 16 vCPUs (AMD EPYC).", "r²SCAN+rVV10 relaxation of a slab in our DFT code, 7 runs (63 to 138 atoms): 75 to 631 s each on 16 vCPUs (Intel Xeon).", "r²SCAN+rVV10 single point of a slab in our DFT code, 3 runs (138 atoms): 289 to 463 s each on 60 vCPUs (AMD EPYC, Intel Xeon).", "r²SCAN+rVV10 single point of a slab in our DFT code, 4 runs (63 to 75 atoms): 136 to 244 s each on 16 vCPUs (Intel Xeon)."]}